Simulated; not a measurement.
{"series": "Single impacts of Ar on fluorinated monoclinic HfO₂(-111), with 18.3 F per nm², along the normal, aimed at a point 0.1 Å from the middle of the widest gap between the top atoms", "what_changes": "the impact's energy", "about": "These values are gathered from the members' own records, and the series may have further members that aren't given here. A pair of members is compared in the methods that have both. The methods disagree on it if two put it in opposite orders, each by more than any stated margin, and it's otherwise too close to tell if one is within that margin. Signs are counted likewise. A percentage is null where the mean size is within the margin. Agreement between methods doesn't show that they're right.", "quantities": [{"quantity": "the share of its energy that the projectile takes away, in %", "methods_and_checks": ["Each value is from one trajectory of a neutral atom into a slab at rest, by Born–Oppenheimer dynamics in VASP in the functional that is named. It hasn't been checked against measurements. The periodic cells are small, which can change what leaves and the damage. Such cells were tested against much larger ones with Ar, on a learned potential. Where either cell lost an atom off its top, both lost as many in about 70%. The counts of broken bonds differed by 28% of their mean. Bonds are judged by distance."], "members": [{"member": "15 eV", "note": "In r²SCAN: The Ar is reflected, and keeps 5.23 eV (34.9% of its energy). Nothing else leaves within 168 fs. Once relaxed, atoms of the slab that have moved by over 1 Å: none. The furthest move is 0.74 Å. Bonds between its remaining atoms that are broken: 1 Hf–F. New ones: none. That is only a rearrangement, within 0.2 eV of the untouched slab's energy. Its own record lists a doubt.", "r²SCAN": 34.9}, {"member": "25 eV", "note": "In r²SCAN: The Ar is reflected, and keeps 8.23 eV (32.9% of its energy). Nothing else leaves within 181 fs. Once relaxed, atoms of the slab that have moved by over 1 Å: none. The furthest move is 0.73 Å. Bonds between its remaining atoms that are broken: 1 Hf–F. New ones: none. That is only a rearrangement, within 0.2 eV of the untouched slab's energy.", "r²SCAN": 32.9, "PBEsol": 32.6}, {"member": "35 eV", "note": "In r²SCAN: The Ar is reflected, and keeps 10.91 eV (31.2% of its energy). Nothing else leaves within 208 fs. Once relaxed, the slab's remaining atoms are within 0.5 Å of their places, and no bond between them is broken or new.", "r²SCAN": 31.2}, {"member": "50 eV", "note": "In r²SCAN: The Ar is reflected, and keeps 14.20 eV (28.4% of its energy). Nothing else leaves within 534 fs. Once relaxed, atoms of the slab that have moved by over 1 Å: 1 Hf, 1 O and 5 F (the deepest began 1.4 Å beneath the host's top), of which 1 took a like atom's place. The furthest move is 2.07 Å. Bonds between its remaining atoms that are broken: 8 Hf–F and 4 Hf–O. New ones: 4 Hf–F and 3 Hf–O (2.10 to 2.38 Å). Its own record lists a doubt.", "r²SCAN": 28.4}, {"member": "75 eV", "note": "In r²SCAN: The Ar is reflected, and keeps 18.15 eV (24.2% of its energy). Knocked clear, but too slow to get away: F. Once relaxed, atoms of the slab that have moved by over 1 Å: 1 O and 8 F (the deepest began 1.4 Å beneath the host's top), of which 4 took a like atom's place. The furthest move is 3.28 Å. Bonds between its remaining atoms that are broken: 11 Hf–F and 2 Hf–O. New ones: 8 Hf–F and 2 Hf–O (2.03 to 2.70 Å). Its own record lists a doubt.", "r²SCAN": 24.2}]}, {"quantity": "the projectile's greatest depth beneath the host's highest atom, in Å", "methods_and_checks": ["Each value is from one trajectory of a neutral atom into a slab at rest, by Born–Oppenheimer dynamics in VASP in the functional that is named. It hasn't been checked against measurements."], "members": [{"member": "15 eV", "note": "Its own record lists a doubt.", "r²SCAN": -1.17}, {"member": "25 eV", "r²SCAN": -1.0, "PBEsol": -1.0}, {"member": "35 eV", "r²SCAN": -0.89}, {"member": "50 eV", "note": "Its own record lists a doubt.", "r²SCAN": -0.78}, {"member": "75 eV", "note": "Its own record lists a doubt.", "r²SCAN": -0.65}]}, {"quantity": "the greatest kinetic energy of any of the slab's atoms, in eV", "methods_and_checks": ["Each value is from one trajectory of a neutral atom into a slab at rest, by Born–Oppenheimer dynamics in VASP in the functional that is named. It hasn't been checked against measurements."], "members": [{"member": "15 eV", "note": "Its own record lists a doubt.", "r²SCAN": 3.35}, {"member": "25 eV", "r²SCAN": 6.86, "PBEsol": 7.01}, {"member": "35 eV", "r²SCAN": 10.75}, {"member": "50 eV", "note": "Its own record lists a doubt.", "r²SCAN": 16.96}, {"member": "75 eV", "note": "Its own record lists a doubt.", "r²SCAN": 27.76}]}, {"quantity": "the potential energy at the step with the greatest force on the projectile, in eV", "methods_and_checks": ["Single points in VASP on structures from one r²SCAN trajectory for each member, counted from the slab at rest and the projectile far away. All the methods share those structures, and what an impact leaves is partly chance, so their agreement doesn't make a jump between members a trend. No such energy has been checked against a measurement."], "members": [{"member": "15 eV", "note": "Its own record lists a doubt.", "r²SCAN": 10.77, "r²SCAN+rVV10": 10.55, "PBEsol": 10.25, "RPBE": 11.81}, {"member": "25 eV", "r²SCAN": 17.91, "r²SCAN+rVV10": 17.68, "PBEsol": 17.16, "RPBE": 18.93}, {"member": "35 eV", "r²SCAN": 25.3, "r²SCAN+rVV10": 25.07, "PBEsol": 24.37, "RPBE": 26.31}, {"member": "50 eV", "note": "Its own record lists a doubt.", "r²SCAN": 36.28, "r²SCAN+rVV10": 36.06, "PBEsol": 35.15, "RPBE": 37.27}, {"member": "75 eV", "note": "Its own record lists a doubt.", "r²SCAN": 54.44, "r²SCAN+rVV10": 54.22, "PBEsol": 53.02, "RPBE": 55.4, "HSE06": 54.27}], "agreement": {"margin": 0.2, "all methods": {"on_each_member's_sign": {"agree": 5, "disagree": 0}, "on_each_pair's_order": {"agree": 10, "disagree": 0}}, "r²SCAN+rVV10 against r²SCAN": {"on_each_member's_sign": {"agree": 5, "disagree": 0}, "on_each_pair's_order": {"agree": 10, "disagree": 0}, "mean_difference": -0.224, "mean_absolute_difference_as_percent_of_the_mean_size": 0.8, "mean_absolute_difference_in_changes_between_members_as_percent_of_their_mean_size": 0.0}, "PBEsol against r²SCAN": {"on_each_member's_sign": {"agree": 5, "disagree": 0}, "on_each_pair's_order": {"agree": 10, "disagree": 0}, "mean_difference": -0.95, "mean_absolute_difference_as_percent_of_the_mean_size": 3.3, "mean_absolute_difference_in_changes_between_members_as_percent_of_their_mean_size": 2.1}, "RPBE against r²SCAN": {"on_each_member's_sign": {"agree": 5, "disagree": 0}, "on_each_pair's_order": {"agree": 10, "disagree": 0}, "mean_difference": 1.0, "mean_absolute_difference_as_percent_of_the_mean_size": 3.5, "mean_absolute_difference_in_changes_between_members_as_percent_of_their_mean_size": 0.2}}}, {"quantity": "the lasting energy of the relaxed slab and of all that left it, in eV", "methods_and_checks": ["Single points in VASP on structures from one r²SCAN trajectory for each member, counted from the slab at rest and the projectile far away. All the methods share those structures, and what an impact leaves is partly chance, so their agreement doesn't make a jump between members a trend. No such energy has been checked against a measurement. The periodic cells are small, which can change what leaves and the damage. Such cells were tested against much larger ones with Ar, on a learned potential. Where either cell lost an atom off its top, both lost as many in about 70%. The counts of broken bonds differed by 28% of their mean. Bonds are judged by distance."], "members": [{"member": "15 eV", "note": "Its own record lists a doubt.", "r²SCAN": -0.01, "r²SCAN+rVV10": 0.02, "PBEsol": 0.01, "RPBE": -0.15}, {"member": "25 eV", "r²SCAN": -0.01, "r²SCAN+rVV10": 0.02, "PBEsol": 0.01, "RPBE": -0.12}, {"member": "35 eV", "r²SCAN": 0.04, "r²SCAN+rVV10": 0.06, "PBEsol": 0.04, "RPBE": -0.09}, {"member": "50 eV", "note": "Its own record lists a doubt.", "r²SCAN": 2.1, "r²SCAN+rVV10": 2.32, "PBEsol": 1.94, "RPBE": 0.94}, {"member": "75 eV", "note": "It's left out, since something that couldn't get away along the normal was taken out. Its own record lists a doubt."}], "agreement": {"margin": 0.3, "all methods": {"on_each_member's_sign": {"agree": 1, "disagree": 0, "too_close_to_tell": 3}, "on_each_pair's_order": {"agree": 3, "disagree": 0, "too_close_to_tell": 3}}, "r²SCAN+rVV10 against r²SCAN": {"on_each_member's_sign": {"agree": 1, "disagree": 0, "too_close_to_tell": 3}, "on_each_pair's_order": {"agree": 3, "disagree": 0, "too_close_to_tell": 3}, "mean_difference": 0.075, "mean_absolute_difference_as_percent_of_the_mean_size": 13.9, "mean_absolute_difference_in_changes_between_members_as_percent_of_their_mean_size": 9.4}, "PBEsol against r²SCAN": {"on_each_member's_sign": {"agree": 1, "disagree": 0, "too_close_to_tell": 3}, "on_each_pair's_order": {"agree": 3, "disagree": 0, "too_close_to_tell": 3}, "mean_difference": -0.03, "mean_absolute_difference_as_percent_of_the_mean_size": 9.3, "mean_absolute_difference_in_changes_between_members_as_percent_of_their_mean_size": 8.8}, "RPBE against r²SCAN": {"on_each_member's_sign": {"agree": 1, "disagree": 0, "too_close_to_tell": 3}, "on_each_pair's_order": {"agree": 3, "disagree": 0, "too_close_to_tell": 3}, "mean_difference": -0.385, "mean_absolute_difference_as_percent_of_the_mean_size": 71.3, "mean_absolute_difference_in_changes_between_members_as_percent_of_their_mean_size": 49.5}}}]}